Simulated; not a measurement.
{"material": "Cc Ga₂Se₃(010) on P-3m1 CaMg₂Sb₂(0001)", "family": "junctions of semiconductors and insulators", "design": {"substrate": "CaMg2Sb2", "film": "Ga2Se3", "fit": 1}, "method": "One abrupt interface between two stoichiometric slabs in vacuum, at 0 K, with the film strained to the substrate. Indices are on the axes of each space group's standard setting. Each crystal was relaxed beforehand in r²SCAN+rVV10 in VASP. The learned potential PET-MAD ranked its faces and endings, and with D3 chose the arrangement, and but for magnetic metals and some other magnets set the film's thinning and inner displacements and each slab's far face, which DFT holds as they are. r²SCAN+rVV10 in our DFT code (PAW, 480 eV, dipole correction) relaxed up to 6 Å on each side of the interface, and the same atoms of each slab alone, for up to three pairs of endings. The values are those of the pair with the highest work of separation less the cost of its two cuts, which is the potential's less what the bare slabs gain in DFT. Band edges are those of the unstrained bulk crystals in HSE06, plus any spin–orbit shift from r²SCAN in VASP, lined up by the atoms' potentials in each slab's middle, and followed to the interface along any field there.", "check_against_measurements": {"summary": "The valence offsets were compared with published measurements on 103 pairs, whatever face was measured, and the conduction offsets on 40, many of them derived from measured gaps. They were 0.91 and 0.93 eV off (root mean square). Half of the valence offsets were within 0.38 eV, but 19 missed by over 1 eV, and the worst by 3.9 eV. Sorted afterwards, those with a face that is said to be made neutral by a partly filled plane, or with a warning of a field, did no better than predicting no change, and those with a gap of over 6 eV were about 1.2 eV off. The work and the dipole are unchecked. About a fifth of the library was added after this comparison: most of its magnets, ordered alloys and semimetals, every crystal of over 24 atoms, and those with Pr, Nd or a noble gas.", "properties": {"valence offset": {"bar": "missed, with a mean error in a change of 0.92 eV, against a bar of 0.35 and 1.76 for predicting no change", "least_change_taken_as_resolved": "0.95 eV"}, "conduction offset": {"bar": "missed, with a mean error in a change of 0.70 eV, against a bar of 0.35 and 1.42 for predicting no change", "least_change_taken_as_resolved": "0.95 eV"}}}, "known_limit": "Our DFT code often warns that a k-mesh, which is shifted off Γ, lacks the crystal's symmetry. For 107 bulk crystals with that warning, the HSE06 gaps were within 0.1 eV of VASP's. Its effect on the slabs is untested.", "warnings": ["Nothing tests how far the two crystals would react in time, or whether this interface could be grown. Other faces, endings or oxygen contents can give very different values."], "substrate": {"formula": "CaMg2Sb2", "space_group": "P-3m1", "lattice_lengths_A": [4.652, 4.652, 7.538], "face": "(0001)", "cells_in_the_ending": 1, "outer_planes_before_relaxing": "Mg, Sb at 0.9 Å, Ca at 2.8 Å", "on_the_relaxed_bare_face": "each element's outermost atom lies at a depth of 0.0 Å for Mg, 0.6 Å for Sb and 2.6 Å for Ca", "hse06_gap_eV": 1.17, "r2scan_rvv10_gap_without_spin_orbit_coupling_eV": 1.15, "spin_orbit_coupling_included": true, "bare_ionisation_energy_eV": 3.88, "bare_electron_affinity_eV": 2.7}, "film": {"formula": "Ga2Se3", "space_group": "Cc", "lattice_lengths_A": [6.68, 11.665, 6.658], "face": "(010)", "cells_in_the_ending": 1, "outer_planes_before_relaxing": "GaSe₂, Ga₂Se₂ at 2.0 Å", "on_the_relaxed_bare_face": "each element's outermost atom lies at a depth of 0.0 Å for Se and 0.6 Å for Ga", "note": "The lattice lengths are the unstrained crystal's, and the bare levels the strained film's.", "hse06_gap_eV": 2.06, "r2scan_rvv10_gap_without_spin_orbit_coupling_eV": 1.6, "spin_orbit_coupling_included": true, "bare_ionisation_energy_eV": 5.82, "bare_electron_affinity_eV": 3.77}, "fit": "3 cells of Ga₂Se₃(010) on 7 of CaMg₂Sb₂(0001), with [101] along [1-100], in 131.2 Å² and 225 atoms; the film is strained by +3.7% and +0.1% in the plane and −0.4% along its normal", "values": {"valence_offset_eV": -1.03, "conduction_offset_eV": -0.15, "work_of_separation_J_per_m2": 0.77, "shortest_distance_across_A": 2.56, "interface_dipole_eV": 0.91, "alignment": "staggered (type II), with the lower conduction edge in Ga₂Se₃ and the higher valence edge in CaMg₂Sb₂"}, "standard_errors": {}, "definitions": {"valence_offset_eV": "The film's valence edge less the substrate's.", "conduction_offset_eV": "The film's conduction edge less the substrate's.", "work_of_separation_J_per_m2": "The energy to part the interface into two relaxed slabs, with the film still strained.", "shortest_distance_across_A": "The shortest distance between an atom of the substrate and one of the film.", "interface_dipole_eV": "How far joining raises the film's levels against the substrate's, from where a common vacuum level puts them."}, "search": ["the learned potential PET-MAD, with D3's dispersion, relaxed 32 placings, and has a work of separation of 0.80 J/m² for this one", "CaMg₂Sb₂ ends, before relaxing and in one cell of its face, in Mg, Sb at 0.9 Å, Ca at 2.8 Å", "Ga₂Se₃ ends, before relaxing and in one cell of its face, in GaSe₂, Ga₂Se₂ at 2.0 Å"], "other_endings": [], "bonding": "shortest distance across 2.56 Å (Se–Mg, the film's atom first); contacts within 1.17 times their covalent radii and 0.7 Å of both atoms' shortest: Se–Mg 5.3 per nm² at 2.56–2.83 Å, Ga–Sb 2.3 per nm² at 2.65–2.76 Å, Ga–Mg 0.8 per nm² at 3.06 Å", "structure": {"cell_A": [[0.0, 8.057, 0.0], [-16.281, -4.029, 0.0], [0.0, 0.0, 57.6]], "symbols": "Mg Sb Ca Sb Mg Mg Sb Ca Sb Mg Mg Sb Ca Sb Mg Mg Sb Ca Sb Mg Mg Sb Ca Sb Mg Mg Sb Ca Sb Mg Mg Sb Ca Sb Mg Mg Sb Ca Sb Mg Mg Sb Ca Sb Mg Mg Sb Ca Sb Mg Mg Sb Ca Sb Mg Mg Sb Ca Sb Mg Mg Sb Ca Sb Mg Mg Sb Ca Sb Mg Mg Sb Ca Sb Mg Mg Sb Ca Sb Mg Mg Sb Ca Sb Mg Mg Sb Ca Sb Mg Mg Sb Ca Sb Mg Mg Sb Ca Sb Mg Mg Sb Ca Sb Mg Se Se Ga Se Ga Ga Se Ga Se Se Se Se Ga Se Ga Ga Se Ga Se Se Se Se Ga Se Ga Ga Se Ga Se Se Se Se Ga Se Ga Ga Se Ga Se Se Se Se Ga Se Ga Ga Se Ga Se Se Se Se Ga Se Ga Ga Se Ga Se Se Se Se Ga Se Ga Ga Se Ga Se Se Se Se Ga Se Ga Ga Se Ga Se Se Se Se Ga Se Ga Ga Se Ga Se Se Se Se Ga Se Ga Ga Se Ga Se Se Se Se Ga Se Ga Ga Se Ga Se Se Se Se Ga Se Ga Ga Se Ga Se Se", "substrate_atoms": 105, "positions_from_the_learned_potential_A": [[-11.63, 1.35, 6.8], [-13.96, 2.69, 7.39], [-13.95, 0.0, 9.35], [-11.63, 1.34, 11.17], [-13.96, 2.69, 12.1], [-11.63, 1.34, 14.08], [-13.96, 2.69, 15.01], [-13.96, -0.0, 16.86], [-11.63, 1.34, 18.71], [-13.96, 2.69, 19.64], [-11.63, 1.34, 21.62], [-13.95, 2.68, 22.5], [-13.96, -0.08, 24.33], [-11.93, 1.32, 26.34], [-14.66, 2.96, 27.36], [-6.98, 1.35, 6.8], [-9.3, 2.69, 7.39], [-9.3, 0.0, 9.35], [-6.98, 1.34, 11.17], [-9.3, 2.69, 12.1], [-6.98, 1.34, 14.08], [-9.3, 2.69, 15.01], [-9.3, 0.0, 16.86], [-6.98, 1.34, 18.71], [-9.3, 2.69, 19.64], [-6.98, 1.34, 21.62], [-9.33, 2.7, 22.58], [-9.27, -0.02, 24.46], [-7.08, 1.45, 26.0], [-9.44, 2.56, 27.25], [-9.31, 5.38, 6.8], [-11.63, -1.34, 7.39], [-11.63, 4.03, 9.35], [-9.3, 5.37, 11.17], [-11.63, -1.34, 12.1], [-9.3, 5.37, 14.08], [-11.63, -1.34, 15.01], [-11.63, 4.03, 16.86], [-9.3, 5.37, 18.71], [-11.63, -1.34, 19.64], [-9.3, 5.37, 21.62], [-11.6, -1.36, 22.58], [-11.75, 3.96, 24.42], [-8.93, 5.35, 26.72], [-11.48, -1.48, 27.13], [-2.33, 1.35, 6.8], [-4.65, 2.69, 7.39], [-4.65, 0.0, 9.35], [-2.33, 1.34, 11.17], [-4.65, 2.69, 12.1], [-2.33, 1.34, 14.08], [-4.65, 2.69, 15.01], [-4.65, 0.0, 16.86], [-2.33, 1.34, 18.71], [-4.65, 2.69, 19.64], [-2.33, 1.34, 21.62], [-4.65, 2.68, 22.52], [-4.66, 0.03, 24.35], [-2.43, 1.37, 26.47], [-4.9, 2.86, 27.13], [-4.65, 5.38, 6.8], [-6.98, -1.34, 7.39], [-6.97, 4.03, 9.35], [-4.65, 5.37, 11.17], [-6.98, -1.34, 12.1], [-4.65, 5.37, 14.08], [-6.98, -1.34, 15.01], [-6.98, 4.03, 16.86], [-4.65, 5.37, 18.71], [-6.98, -1.34, 19.64], [-4.65, 5.37, 21.62], [-6.99, -1.34, 22.52], [-6.92, 4.1, 24.39], [-4.5, 5.41, 26.06], [-6.53, -1.05, 26.98], [-13.96, -2.68, 6.8], [-0.0, 2.69, 7.39], [-16.28, -4.03, 9.35], [-13.96, -2.69, 11.17], [0.0, 2.69, 12.1], [-13.96, -2.69, 14.08], [0.0, 2.69, 15.01], [0.0, 0.0, 16.86], [-13.96, -2.69, 18.71], [0.0, 2.69, 19.64], [-13.96, -2.69, 21.62], [-0.01, 2.67, 22.51], [-16.23, -4.0, 24.33], [-13.91, -2.69, 26.25], [-16.14, -1.18, 27.02], [-0.0, 5.38, 6.8], [-2.33, 6.72, 7.39], [-2.32, 4.03, 9.35], [0.0, 5.37, 11.17], [-2.33, 6.71, 12.1], [0.0, 5.37, 14.08], [-2.33, 6.71, 15.01], [-2.33, 4.03, 16.86], [0.0, 5.37, 18.71], [-2.33, 6.71, 19.64], [0.0, 5.37, 21.62], [-2.32, 6.74, 22.51], [-2.33, 4.05, 24.33], [-16.25, 1.34, 25.83], [-2.16, 6.55, 27.05], [-3.28, 1.12, 50.8], [-3.38, 5.24, 50.65], [-9.67, -0.9, 50.2], [-5.99, -0.88, 48.82], [-7.42, 1.12, 48.74], [-2.08, 1.14, 48.74], [-0.6, 7.18, 48.6], [-4.57, -0.72, 46.82], [-3.3, 1.24, 46.73], [-3.4, 5.15, 46.73], [-6.1, -0.9, 44.9], [-0.62, 7.3, 44.88], [-7.28, 1.28, 44.82], [-3.27, 1.15, 43.0], [-4.73, 3.16, 42.95], [-4.72, -0.87, 42.87], [-3.27, 5.18, 42.82], [-7.27, 5.31, 41.0], [-6.04, -0.75, 40.94], [-0.68, 7.16, 40.92], [-3.39, 1.11, 39.09], [-3.33, 5.29, 39.07], [-9.99, -0.73, 39.01], [-5.98, -0.86, 37.19], [-7.44, 1.14, 37.14], [-2.01, 1.15, 37.06], [-0.56, 7.19, 37.0], [-4.56, -0.73, 35.18], [-3.33, 1.26, 35.13], [-3.39, 5.14, 35.11], [-6.08, -0.89, 33.26], [-0.66, 7.31, 33.23], [-7.25, 1.29, 33.24], [-3.36, 1.19, 31.09], [-4.87, 3.21, 31.26], [-4.74, -0.86, 31.22], [-3.32, 5.2, 31.12], [-7.64, 5.2, 29.21], [-6.43, -0.76, 29.52], [-0.49, 7.34, 29.16], [-14.13, 1.12, 50.8], [-14.24, -2.82, 50.65], [-4.24, 3.13, 50.2], [-0.56, 3.15, 48.82], [-1.99, 5.15, 48.74], [-12.94, 1.14, 48.74], [-11.45, -0.87, 48.6], [-15.43, -0.72, 46.82], [-14.15, 1.24, 46.73], [-14.25, -2.91, 46.73], [-0.68, 3.13, 44.9], [-11.47, -0.75, 44.88], [-1.85, 5.31, 44.82], [-14.12, 1.15, 43.0], [-15.58, 3.16, 42.95], [-15.58, -0.87, 42.87], [-14.12, -2.88, 42.82], [-1.85, 1.28, 41.0], [-0.61, 3.27, 40.94], [-11.53, -0.9, 40.92], [-14.24, 1.11, 39.09], [-14.19, -2.77, 39.07], [-4.57, 3.3, 39.01], [-0.55, 3.17, 37.19], [-2.01, 5.17, 37.14], [-12.86, 1.15, 37.06], [-11.41, -0.87, 37.0], [-15.41, -0.73, 35.18], [-14.18, 1.26, 35.13], [-14.25, -2.92, 35.11], [-0.62, 3.18, 33.19], [-11.5, -0.74, 33.41], [-1.89, 5.31, 33.17], [-14.08, 1.27, 30.97], [-15.63, 3.16, 31.31], [-15.42, -0.79, 31.23], [-14.12, -2.89, 31.18], [-1.9, 1.28, 29.09], [-0.7, 3.36, 29.42], [-11.63, -0.98, 29.63], [-8.71, 5.15, 50.8], [-8.81, 1.21, 50.65], [-15.1, 3.13, 50.2], [-11.41, 3.15, 48.82], [-12.84, -2.9, 48.74], [-7.51, 5.17, 48.74], [-6.03, 3.15, 48.6], [-10.0, 3.31, 46.82], [-8.73, 5.27, 46.73], [-8.83, 1.12, 46.73], [-11.53, 3.13, 44.9], [-6.05, 3.27, 44.88], [-12.71, -2.75, 44.82], [-8.69, 5.18, 43.0], [-10.15, -0.87, 42.95], [-10.15, 3.16, 42.87], [-8.7, 1.15, 42.82], [-12.7, 1.28, 41.0], [-11.47, 3.27, 40.94], [-6.11, 3.13, 40.92], [-8.82, 5.14, 39.09], [-8.76, 1.26, 39.07], [-15.42, 3.3, 39.01], [-11.41, 3.17, 37.19], [-12.87, -2.88, 37.14], [-7.44, 5.18, 37.06], [-5.98, 3.16, 37.0], [-9.99, 3.3, 35.18], [-8.75, 5.29, 35.13], [-8.82, 1.11, 35.11], [-11.59, 3.13, 33.31], [-5.97, 3.24, 33.32], [-12.72, -2.71, 33.22], [-8.66, 5.21, 31.46], [-10.15, -0.86, 31.51], [-10.05, 3.21, 31.46], [-8.71, 1.16, 31.28], [-12.3, 1.22, 29.02], [-11.11, 3.27, 29.34], [-6.29, 3.16, 29.33]], "relaxed_positions_A": [[-11.63, 1.35, 6.8], [-13.96, 2.69, 7.39], [-13.95, 0.0, 9.35], [-11.63, 1.34, 11.17], [-13.96, 2.69, 12.1], [-11.63, 1.34, 14.08], [-13.96, 2.69, 15.01], [-13.96, 0.0, 16.86], [-11.63, 1.34, 18.71], [-13.96, 2.69, 19.64], [-11.63, 1.34, 21.62], [-13.95, 2.67, 22.5], [-13.97, -0.08, 24.33], [-11.91, 1.32, 26.33], [-14.65, 2.96, 27.4], [-6.98, 1.35, 6.8], [-9.3, 2.69, 7.39], [-9.3, 0.0, 9.35], [-6.98, 1.34, 11.17], [-9.3, 2.69, 12.1], [-6.98, 1.34, 14.08], [-9.3, 2.69, 15.01], [-9.3, 0.0, 16.86], [-6.98, 1.34, 18.71], [-9.3, 2.69, 19.64], [-6.98, 1.34, 21.62], [-9.33, 2.7, 22.6], [-9.25, -0.0, 24.42], [-7.09, 1.45, 26.04], [-9.42, 2.55, 27.27], [-9.31, 5.38, 6.8], [-11.63, -1.34, 7.39], [-11.63, 4.03, 9.35], [-9.3, 5.37, 11.17], [-11.63, -1.34, 12.1], [-9.3, 5.37, 14.08], [-11.63, -1.34, 15.01], [-11.63, 4.03, 16.86], [-9.3, 5.37, 18.71], [-11.63, -1.34, 19.64], [-9.3, 5.37, 21.62], [-11.6, -1.36, 22.6], [-11.78, 3.96, 24.39], [-8.92, 5.35, 26.77], [-11.48, -1.48, 27.14], [-2.33, 1.35, 6.8], [-4.65, 2.69, 7.39], [-4.65, 0.0, 9.35], [-2.33, 1.34, 11.17], [-4.65, 2.69, 12.1], [-2.33, 1.34, 14.08], [-4.65, 2.69, 15.01], [-4.65, 0.0, 16.86], [-2.33, 1.34, 18.71], [-4.65, 2.69, 19.64], [-2.33, 1.34, 21.62], [-4.64, 2.68, 22.53], [-4.66, 0.02, 24.34], [-2.43, 1.37, 26.51], [-4.9, 2.85, 27.14], [-4.65, 5.38, 6.8], [-6.98, -1.34, 7.39], [-6.97, 4.03, 9.35], [-4.65, 5.37, 11.17], [-6.98, -1.34, 12.1], [-4.65, 5.37, 14.08], [-6.98, -1.34, 15.01], [-6.98, 4.03, 16.86], [-4.65, 5.37, 18.71], [-6.98, -1.34, 19.64], [-4.65, 5.37, 21.62], [-6.99, -1.34, 22.54], [-6.91, 4.09, 24.39], [-4.5, 5.41, 26.09], [-6.52, -1.05, 27.01], [-13.96, -2.68, 6.8], [-0.0, 2.69, 7.39], [-16.28, -4.03, 9.35], [-13.96, -2.69, 11.17], [0.0, 2.69, 12.1], [-13.96, -2.69, 14.08], [0.0, 2.69, 15.01], [0.0, 0.0, 16.86], [-13.96, -2.69, 18.71], [0.0, 2.69, 19.64], [-13.96, -2.69, 21.62], [-0.01, 2.67, 22.52], [-16.22, -4.01, 24.33], [-13.9, -2.69, 26.27], [-16.13, -1.18, 27.05], [-0.0, 5.38, 6.8], [-2.33, 6.72, 7.39], [-2.32, 4.03, 9.35], [0.0, 5.37, 11.17], [-2.33, 6.71, 12.1], [0.0, 5.37, 14.08], [-2.33, 6.71, 15.01], [-2.33, 4.03, 16.86], [0.0, 5.37, 18.71], [-2.33, 6.71, 19.64], [0.0, 5.37, 21.62], [-2.32, 6.74, 22.52], [-2.33, 4.06, 24.33], [-16.24, 1.34, 25.87], [-2.17, 6.53, 27.08], [-3.29, 1.13, 50.82], [-3.4, 5.25, 50.67], [-9.69, -0.88, 50.21], [-6.0, -0.86, 48.84], [-7.43, 1.14, 48.76], [-2.1, 1.15, 48.76], [-0.62, 7.2, 48.61], [-4.59, -0.7, 46.84], [-3.32, 1.25, 46.75], [-3.41, 5.17, 46.75], [-6.12, -0.89, 44.91], [-0.63, 7.32, 44.9], [-7.3, 1.3, 44.84], [-3.28, 1.17, 43.02], [-4.74, 3.17, 42.96], [-4.74, -0.85, 42.89], [-3.29, 5.19, 42.83], [-7.29, 5.32, 41.01], [-6.06, -0.74, 40.95], [-0.7, 7.17, 40.94], [-3.41, 1.13, 39.1], [-3.35, 5.3, 39.08], [-10.01, -0.72, 39.03], [-6.0, -0.85, 37.2], [-7.46, 1.16, 37.15], [-2.03, 1.16, 37.08], [-0.57, 7.21, 37.02], [-4.58, -0.72, 35.2], [-3.34, 1.27, 35.14], [-3.41, 5.16, 35.12], [-6.08, -0.88, 33.28], [-0.66, 7.31, 33.27], [-7.25, 1.3, 33.25], [-3.36, 1.19, 31.13], [-4.88, 3.21, 31.27], [-4.73, -0.85, 31.22], [-3.32, 5.19, 31.15], [-7.64, 5.2, 29.21], [-6.43, -0.75, 29.55], [-0.5, 7.34, 29.21], [-14.15, 1.13, 50.82], [-14.25, -2.81, 50.67], [-4.26, 3.14, 50.21], [-0.58, 3.17, 48.84], [-2.0, 5.17, 48.76], [-12.95, 1.15, 48.76], [-11.47, -0.86, 48.61], [-15.44, -0.7, 46.84], [-14.17, 1.25, 46.75], [-14.27, -2.89, 46.75], [-0.69, 3.14, 44.91], [-11.49, -0.74, 44.9], [-1.87, 5.32, 44.84], [-14.14, 1.17, 43.02], [-15.6, 3.17, 42.96], [-15.59, -0.85, 42.89], [-14.14, -2.87, 42.83], [-1.86, 1.3, 41.01], [-0.63, 3.29, 40.95], [-11.55, -0.89, 40.94], [-14.26, 1.13, 39.1], [-14.2, -2.75, 39.08], [-4.58, 3.31, 39.03], [-0.57, 3.18, 37.2], [-2.03, 5.19, 37.15], [-12.88, 1.16, 37.08], [-11.43, -0.85, 37.02], [-15.43, -0.72, 35.2], [-14.2, 1.27, 35.14], [-14.26, -2.9, 35.12], [-0.62, 3.18, 33.21], [-11.49, -0.75, 33.43], [-1.89, 5.32, 33.18], [-14.06, 1.28, 31.01], [-15.64, 3.15, 31.33], [-15.42, -0.77, 31.23], [-14.13, -2.89, 31.2], [-1.89, 1.28, 29.11], [-0.71, 3.36, 29.45], [-11.64, -0.98, 29.64], [-8.72, 5.16, 50.82], [-8.82, 1.22, 50.67], [-15.11, 3.14, 50.21], [-11.43, 3.17, 48.84], [-12.86, -2.89, 48.76], [-7.52, 5.18, 48.76], [-6.04, 3.17, 48.61], [-10.02, 3.32, 46.84], [-8.74, 5.28, 46.75], [-8.84, 1.14, 46.75], [-11.55, 3.14, 44.91], [-6.06, 3.29, 44.9], [-12.72, -2.73, 44.84], [-8.71, 5.19, 43.02], [-10.17, -0.86, 42.96], [-10.17, 3.18, 42.89], [-8.71, 1.16, 42.83], [-12.72, 1.3, 41.01], [-11.48, 3.29, 40.95], [-6.12, 3.14, 40.94], [-8.83, 5.16, 39.1], [-8.78, 1.27, 39.08], [-15.44, 3.31, 39.03], [-11.42, 3.18, 37.2], [-12.88, -2.87, 37.15], [-7.45, 5.19, 37.08], [-6.0, 3.18, 37.02], [-10.0, 3.31, 35.2], [-8.77, 5.3, 35.14], [-8.84, 1.13, 35.12], [-11.6, 3.13, 33.33], [-5.97, 3.25, 33.35], [-12.73, -2.71, 33.22], [-8.65, 5.21, 31.47], [-10.15, -0.87, 31.52], [-10.07, 3.22, 31.46], [-8.72, 1.16, 31.3], [-12.3, 1.21, 29.0], [-11.13, 3.27, 29.36], [-6.29, 3.15, 29.35]], "largest_force_eV_per_A": 0.057}, "run_times": ["structure search with the learned potential PET-MAD and D3 (225 atoms): 718 s on 16 vCPUs (AMD EPYC).", "r²SCAN+rVV10 potentials and edges of a bulk crystal in our DFT code, 2 runs (5 to 10 atoms): 6 to 39 s each on 16 vCPUs (AMD EPYC, Intel Xeon).", "HSE06 band edges of a bulk crystal in our DFT code, 2 runs (5 to 10 atoms): 7 to 19 s each on 16 vCPUs (AMD EPYC).", "r²SCAN+rVV10 relaxation of a slab in our DFT code, 3 runs (105 to 225 atoms): 107 to 1,346 s each on 16 vCPUs (Intel Xeon).", "r²SCAN+rVV10 single point of a slab in our DFT code (225 atoms): 378 s on 60 vCPUs (Intel Xeon).", "r²SCAN+rVV10 single point of a slab in our DFT code, 2 runs (105 to 120 atoms): 163 to 209 s each on 16 vCPUs (Intel Xeon)."]}